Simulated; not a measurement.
{"formula": "MgPd2Al9", "space_group": "I4_1/amd", "property": "orbital make-up of the electronic states", "method": {"name": "r²SCAN, with Löwdin's projections of the states", "program": "our DFT code", "known_error": "In our tests on 61 crystals, our DFT code and VASP agreed within 0.05 eV on a centre and 1 point on a share nine times in ten, but another choice of orbitals often changes a share by 10 to 60% of itself, and typically moves a centre by 0.1 eV, or by 0.3 for an early metal's d and 0.7 for a metal's p."}, "notes": ["Our DFT code projects the states on free atoms' orbitals, made orthogonal by Löwdin's method, and our own script averages over energy, so counts and shares are approximate.", "A shell's centre is the mean energy of the middle 80% of its filled states, over all its element's atoms, and its marks are the means around their 10% and 90% points. Its count includes its share of the bonds, so a formally empty shell has one too.", "Energies are from the Fermi level, and states are counted down to −12 eV, or −17 for Al 3p. A shell may have gaps between its marks, so its centre is a mean and needn't be a level. Weight in a distant band can pull a mark far out, and the centre too.", "Densities of states are of both spins, and are converged to about 5%, except beside narrow peaks and in dips. Those at the Fermi level are averaged over about 0.1 eV, so beside a steep edge they take in its tail.", "The rest of the states lies in shells that aren't named, such as most elements' outer s, or in no orbital, as between the atoms. Most metals' empty p shells aren't projected on, so their neighbours' counts and shares take in part of that weight."], "values": {"filled_shells": {"Pd 4d": {"electrons_per_atom": 9.3, "centre_eV": -4.74, "lower_mark_eV": -6.3, "upper_mark_eV": -2.9}, "Al 3p": {"electrons_per_atom": 2.2, "centre_eV": -4.25, "lower_mark_eV": -8.5, "upper_mark_eV": -0.9}}, "states_at_the_fermi_level_per_eV_per_atom": 0.25, "mean_states_per_eV_per_atom_in_ranges_from_the_fermi_level": {"−1.5 to 0 eV": 0.3, "−0.3 to 0 eV": 0.29, "0 to 0.3 eV": 0.29, "0 to 1.5 eV": 0.35}, "shares_at_the_fermi_level_percent": {"Al 3p": 54, "Pd 4d": 8, "the rest": 38}, "states_at_the_fermi_level_per_eV_per_atom_of_its_element": {"Pd 4d": 0.12, "Al 3p": 0.18}}, "structure": {"origin_choice": 2, "cell": {"a": 10.973, "c": 6.687}, "sites": [["Mg", "4a", 0, 0.75, 0.125], ["Pd", "8d", 0, 0, 0.5], ["Al", "4b", 0, 0.25, 0.375], ["Al", "32i", 0.1211, 0.0568, 0.1751]], "relaxed_in": "r²SCAN", "starting_structure": "a guess, made by putting other elements into a known structure and scaling its cell"}, "ground_state": {"method": "r²SCAN", "program": "our DFT code", "energy_above_hull_meV_per_atom": 85, "magnetic_order": "none"}, "notes_on_the_results": {"notes": ["Within 1.5 eV of the Fermi level the density of states, per eV and atom and averaged over about 0.1 eV, is highest (0.45) at +1.45 eV. Within 1.5 eV of the Fermi level it is lowest (0.21) at −1.05 eV."]}, "run_times": {"this_property": ["Our DFT code, r²SCAN single point with density of states (24 atoms, 6×6×6 k-mesh, 12×12×12 k-mesh for the density of states): 47 s on 16 vCPUs (AMD EPYC)."]}}